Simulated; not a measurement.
{"formula": "CaCu2P4", "space_group": "Fddd", "property": "Bader charges", "method": {"name": "r²SCAN, with Bader's analysis of the density", "program": "our DFT code", "known_error": "In our tests on over 100 crystals, our DFT code's and VASP's mean charges of an element differed by 0.01 e in the median, and by about 0.3 e at most, in perchlorates, where our DFT code's match a calculation with all the electrons."}, "notes": ["A Bader charge is not an oxidation state: in a salt it's usually smaller, and in an alloy it also counts how the atoms share the space.", "Our own script averages the atoms' charges, and gives any maximum of the density on a bond between two like atoms of a non-metal or metalloid to those atoms.", "Electrons between the atoms, as in an electride, count as an atom's unless the density has a maximum there."], "values": {"mean_charges_e": {"Ca": 1.49, "Cu": 0.23, "P": -0.49}, "mean_basin_volumes_Å3": {"Ca": 14.6, "Cu": 14.0, "P": 19.9}}, "structure": {"origin_choice": 2, "cell": {"a": 5.248, "b": 9.541, "c": 19.56}, "sites": [["Ca", "8a", 0.125, 0.125, 0.125], ["Cu", "16g", 0.125, 0.125, 0.4984], ["P", "32h", 0.0499, 0.3066, 0.5737]], "relaxed_in": "r²SCAN", "starting_structure": "a guess, made by putting other elements into another crystal's structure, and relaxing or resizing it with learned potentials"}, "ground_state": {"method": "r²SCAN", "program": "our DFT code", "energy_above_hull_meV_per_atom": 35, "magnetic_order": "none"}, "run_times": {"this_property": ["Our DFT code, r²SCAN single point with Bader charges (14 atoms, 384 k-points): 14 s on 16 vCPUs (AMD EPYC)."]}}